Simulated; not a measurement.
{"material": "P-3m1 La₂O₃(0001) on P4/ncc Sr₃SiO₅(100)", "family": "junctions of semiconductors and insulators", "design": {"substrate": "Sr3SiO5", "film": "La2O3", "fit": 1}, "method": "One abrupt interface between two stoichiometric slabs in vacuum, at 0 K, with the film strained to the substrate. Indices are on the axes of each space group's standard setting. Each crystal was relaxed beforehand in r²SCAN+rVV10 in VASP. The learned potential PET-MAD ranked its faces and endings, and with D3 chose the arrangement, and but for magnetic metals and some other magnets set the film's thinning and inner displacements and each slab's far face, which DFT holds as they are. r²SCAN+rVV10 in our DFT code (PAW, 480 eV, dipole correction) relaxed up to 6 Å on each side of the interface, and the same atoms of each slab alone, for up to three pairs of endings. The values are those of the pair with the highest work of separation less the cost of its two cuts, which is the potential's less what the bare slabs gain in DFT. Band edges are those of the unstrained bulk crystals in HSE06, plus any spin–orbit shift from r²SCAN in VASP, lined up by the atoms' potentials in each slab's middle, and followed to the interface along any field there.", "check_against_measurements": {"summary": "The valence offsets were compared with published measurements on 103 pairs, whatever face was measured, and the conduction offsets on 40, many of them derived from measured gaps. They were 0.91 and 0.93 eV off (root mean square). Half of the valence offsets were within 0.38 eV, but 19 missed by over 1 eV, and the worst by 3.9 eV. Sorted afterwards, those with a face that is said to be made neutral by a partly filled plane, or with a warning of a field, did no better than predicting no change, and those with a gap of over 6 eV were about 1.2 eV off. The work and the dipole are unchecked. About a fifth of the library was added after this comparison: most of its magnets, ordered alloys and semimetals, every crystal of over 24 atoms, and those with Pr, Nd or a noble gas.", "properties": {"valence offset": {"bar": "missed, with a mean error in a change of 0.92 eV, against a bar of 0.35 and 1.76 for predicting no change", "least_change_taken_as_resolved": "0.95 eV"}, "conduction offset": {"bar": "missed, with a mean error in a change of 0.70 eV, against a bar of 0.35 and 1.42 for predicting no change", "least_change_taken_as_resolved": "0.95 eV"}}}, "warnings": ["Only those faces of Sr₃SiO₅ that have small cells were tried, so it may have one of lower energy.", "Nothing tests how far the two crystals would react in time, or whether this interface could be grown. Other faces, endings or oxygen contents can give very different values."], "caution": "Some of these results are doubtful; see the notes after them.", "substrate": {"formula": "Sr3SiO5", "space_group": "P4/ncc", "lattice_lengths_A": [6.902, 6.902, 10.787], "face": "(100)", "cells_in_the_ending": 1, "outer_planes_before_relaxing": "Sr₂O₂, O₂ at 0.6 Å, Sr₂Si₂O₂ at 1.3 Å, O₂ at 2.0 Å", "on_the_relaxed_bare_face": "each element's outermost atom lies at a depth of 0.0 Å for Sr, 0.3 Å for O and 1.2 Å for Si", "hse06_gap_eV": 5.61, "r2scan_rvv10_gap_without_spin_orbit_coupling_eV": 4.64, "spin_orbit_coupling_included": true, "bare_ionisation_energy_eV": 4.44, "bare_electron_affinity_eV": -1.17}, "film": {"formula": "La2O3", "space_group": "P-3m1", "lattice_lengths_A": [3.924, 3.924, 6.077], "face": "(0001)", "cells_in_the_ending": 1, "outer_planes_before_relaxing": "O, La at 0.7 Å, O at 2.1 Å", "on_the_relaxed_bare_face": "each element's outermost atom lies at a depth of 0.0 Å for O and 0.7 Å for La", "note": "The lattice lengths are the unstrained crystal's, and the bare levels the strained film's.", "hse06_gap_eV": 5.27, "r2scan_rvv10_gap_without_spin_orbit_coupling_eV": 4.18, "spin_orbit_coupling_included": true, "bare_ionisation_energy_eV": 6.19, "bare_electron_affinity_eV": 0.92}, "fit": "11 cells of La₂O₃(0001) on 2 of Sr₃SiO₅(100), with [5-4-10] along [001], in 148.9 Å² and 381 atoms; the film is strained by +5.0% and −3.3% in the plane and −0.7% along its normal", "values": {"valence_offset_eV": -0.65, "conduction_offset_eV": -0.99, "work_of_separation_J_per_m2": 0.89, "shortest_distance_across_A": 2.38, "interface_dipole_eV": 1.1, "alignment": "staggered (type II), with the lower conduction edge in La₂O₃ and the higher valence edge in Sr₃SiO₅"}, "standard_errors": {}, "definitions": {"valence_offset_eV": "The film's valence edge less the substrate's.", "conduction_offset_eV": "The film's conduction edge less the substrate's.", "work_of_separation_J_per_m2": "The energy to part the interface into two relaxed slabs, with the film still strained.", "shortest_distance_across_A": "The shortest distance between an atom of the substrate and one of the film.", "interface_dipole_eV": "How far joining raises the film's levels against the substrate's, from where a common vacuum level puts them."}, "search": ["the learned potential PET-MAD, with D3's dispersion, relaxed 64 placings of 3 pairs of endings, and has a work of separation of 1.04 J/m² for this one", "Sr₃SiO₅ ends, before relaxing and in one cell of its face, in Sr₂O₂, O₂ at 0.6 Å, Sr₂Si₂O₂ at 1.3 Å, O₂ at 2.0 Å", "La₂O₃ ends, before relaxing and in one cell of its face, in O, La at 0.7 Å, O at 2.1 Å"], "other_endings": ["in the same DFT with Sr₃SiO₅ ending in Sr, SrO₂ at 1.0 Å, O₂ at 1.4 Å, Sr₂Si₂O₂ at 2.2 Å (the cut goes through a plane of Sr₂O₂, and leaves it partly filled, with Sr), which ranks 0.16 J/m² behind: valence offset −0.80 eV, conduction offset −1.13 eV, dipole +1.72 eV and work of separation 0.78 J/m², with a bare ionisation energy of 3.67 eV for Sr₃SiO₅ and O–Sr nearest across (its joined cell's furthest atom, of O, moved 1.39 Å; less sure, for states deep in a bare slab's gap and a rearranged joined cell)", "in the same DFT with Sr₃SiO₅ ending in Sr₂, O₂ at 1.1 Å, O₂ at 1.4 Å, Sr₂Si₂O₂ at 2.2 Å, which ranks 0.36 J/m² behind: valence offset −1.16 eV, conduction offset −1.50 eV, dipole +2.30 eV and work of separation 0.59 J/m², with a bare ionisation energy of 2.73 eV for Sr₃SiO₅ and La–O nearest across (its joined cell's furthest atom, of La, moved 1.74 Å; less sure, for states deep in a bare slab's gap and a rearranged joined cell)"], "bonding": "shortest distance across 2.38 Å (O–Sr, the film's atom first); contacts within 1.17 times their covalent radii and 0.7 Å of both atoms' shortest: O–Sr 6.0 per nm² at 2.38–2.80 Å, La–O 4.7 per nm² at 2.44–2.69 Å", "structure": {"cell_A": [[0.0, 10.787, 0.0], [-13.805, 0.0, 0.0], [0.0, 0.0, 51.2]], "symbols": "Sr Sr O O O O Sr Sr Si Si O O O O O O Sr Sr Sr Sr O O O O Sr Sr Si Si O O O O O O Sr Sr Sr Sr O O O O Sr Sr Si Si O O O O O O Sr Sr Sr Sr O O O O Sr Sr Si Si O O O O O O Sr Sr Sr Sr O O O O Sr Sr Si Si O O O O O O Sr Sr Sr Sr O O O O Sr Sr Si Si O O O O O O Sr Sr Sr Sr O O O O Sr Sr Si Si O O O O O O Sr Sr Sr Sr O O O O Sr Sr Si Si O O O O O O Sr Sr Sr Sr O O O O Sr Sr Si Si O O O O O O Sr Sr Sr Sr O O O O Sr Sr Si Si O O O O O O Sr Sr Sr Sr O O O O Sr Sr Si Si O O O O O O Sr Sr Sr Sr O O O O Sr Sr Si Si O O O O O O Sr Sr O La O La O O La O La O O La O La O O La O La O O La O La O O La O La O O La O La O O La O La O O La O La O O La O La O O La O La O O La O La O O La O La O O La O La O O La O La O O La O La O O La O La O O La O La O O La O La O O La O La O O La O La O O La O La O O La O La O O La O La O O La O La O O La O La O O La O La O O La O La O O La O La O O La O La O O La O La O O La O La O O La O La O", "substrate_atoms": 216, "positions_from_the_learned_potential_A": [[-4.73, 7.72, 6.66], [-2.17, 2.33, 6.66], [-2.45, 6.37, 7.09], [-4.45, 0.98, 7.1], [-4.87, 5.18, 7.01], [-2.03, 10.57, 7.02], [-6.69, 10.76, 7.99], [-7.12, 5.36, 7.99], [-3.38, 0.04, 7.89], [-3.52, 5.43, 7.89], [-6.63, 7.84, 7.9], [-7.18, 2.45, 7.91], [-2.78, 4.04, 8.34], [-4.12, 9.43, 8.34], [-3.98, 6.36, 9.17], [-2.92, 0.96, 9.17], [-4.86, 2.69, 9.03], [-2.04, 8.09, 9.02], [-5.47, 8.1, 10.08], [-1.42, 2.7, 10.08], [-6.21, 4.36, 10.24], [-0.69, 9.76, 10.24], [-1.07, 6.32, 10.52], [-5.83, 0.92, 10.52], [-3.45, 0.06, 11.39], [-3.45, 5.46, 11.39], [-6.91, 10.77, 11.31], [-6.89, 5.38, 11.31], [-3.49, 3.02, 11.38], [-3.41, 8.41, 11.38], [-5.83, 6.39, 12.04], [-1.08, 0.99, 12.04], [-0.72, 4.4, 12.39], [-6.18, 9.79, 12.39], [-5.62, 2.7, 12.6], [-1.28, 8.09, 12.6], [-4.73, 8.09, 13.49], [-2.17, 2.7, 13.49], [-2.73, 6.39, 13.69], [-4.18, 0.99, 13.69], [-4.53, 4.4, 14.05], [-2.38, 9.79, 14.05], [-6.9, 10.71, 14.77], [-6.9, 5.32, 14.77], [-3.45, 0.0, 14.77], [-3.45, 5.39, 14.77], [-6.9, 7.81, 14.77], [-6.9, 2.42, 14.77], [-2.38, 4.4, 15.49], [-4.53, 9.79, 15.49], [-4.18, 6.39, 15.85], [-2.73, 0.99, 15.85], [-4.73, 2.7, 16.05], [-2.17, 8.09, 16.05], [-5.62, 8.09, 16.94], [-1.28, 2.7, 16.94], [-6.18, 4.4, 17.14], [-0.72, 9.79, 17.14], [-1.08, 6.39, 17.5], [-5.83, 0.99, 17.5], [-3.45, 0.08, 18.22], [-3.45, 5.47, 18.22], [-6.9, 0.0, 18.22], [-6.9, 5.39, 18.22], [-3.45, 2.98, 18.22], [-3.45, 8.37, 18.22], [-5.83, 6.39, 18.95], [-1.08, 0.99, 18.95], [-0.72, 4.4, 19.3], [-6.18, 9.79, 19.3], [-5.62, 2.7, 19.5], [-1.28, 8.09, 19.5], [-4.73, 8.09, 20.39], [-2.17, 2.7, 20.39], [-2.73, 6.39, 20.6], [-4.18, 0.99, 20.6], [-4.53, 4.4, 20.95], [-2.38, 9.79, 20.95], [-6.94, 10.73, 21.67], [-6.9, 5.32, 21.68], [-3.46, 10.77, 21.66], [-3.46, 5.39, 21.67], [-6.88, 7.8, 21.65], [-6.92, 2.39, 21.65], [-2.38, 4.41, 22.39], [-4.62, 9.84, 22.31], [-4.17, 6.36, 22.76], [-2.71, 0.91, 22.78], [-4.81, 2.64, 22.85], [-2.06, 8.0, 22.93], [-5.46, 8.15, 23.84], [-1.44, 2.75, 23.91], [-6.21, 4.28, 24.11], [-0.24, 9.45, 24.52], [-1.28, 6.3, 24.66], [-5.95, 1.05, 24.34], [-3.58, 0.16, 25.09], [-3.56, 5.27, 25.09], [-6.91, 0.05, 25.16], [-6.84, 5.44, 25.07], [-3.67, 2.84, 25.04], [-3.32, 8.61, 24.81], [-5.71, 6.45, 25.65], [-1.33, 0.3, 26.26], [-0.72, 4.08, 26.14], [-6.04, 9.86, 26.15], [-5.74, 2.79, 26.21], [-1.58, 8.22, 26.28], [-11.63, 7.72, 6.66], [-9.08, 2.33, 6.66], [-9.35, 6.37, 7.09], [-11.35, 0.98, 7.1], [-11.77, 5.18, 7.01], [-8.93, 10.57, 7.02], [-13.59, 10.76, 7.99], [-0.21, 5.36, 7.99], [-10.28, 0.04, 7.89], [-10.42, 5.43, 7.89], [-13.53, 7.84, 7.9], [-0.27, 2.45, 7.91], [-9.69, 4.04, 8.34], [-11.02, 9.43, 8.34], [-10.88, 6.36, 9.17], [-9.83, 0.96, 9.17], [-11.76, 2.69, 9.03], [-8.94, 8.09, 9.02], [-12.38, 8.1, 10.08], [-8.33, 2.7, 10.08], [-13.11, 4.36, 10.24], [-7.6, 9.76, 10.24], [-7.97, 6.32, 10.52], [-12.74, 0.92, 10.52], [-10.36, 0.06, 11.39], [-10.35, 5.46, 11.39], [-0.01, 10.77, 11.31], [-13.79, 5.38, 11.31], [-10.39, 3.02, 11.38], [-10.32, 8.41, 11.38], [-12.73, 6.39, 12.04], [-7.98, 0.99, 12.04], [-7.63, 4.4, 12.39], [-13.08, 9.79, 12.39], [-12.53, 2.7, 12.6], [-8.18, 8.09, 12.6], [-11.63, 8.09, 13.49], [-9.07, 2.7, 13.49], [-9.63, 6.39, 13.69], [-11.08, 0.99, 13.69], [-11.43, 4.4, 14.05], [-9.28, 9.79, 14.05], [0.0, 10.71, 14.77], [0.0, 5.32, 14.77], [-10.35, 0.0, 14.77], [-10.35, 5.39, 14.77], [0.0, 7.81, 14.77], [0.0, 2.42, 14.77], [-9.28, 4.4, 15.49], [-11.43, 9.79, 15.49], [-11.08, 6.39, 15.85], [-9.63, 0.99, 15.85], [-11.63, 2.7, 16.05], [-9.07, 8.09, 16.05], [-12.53, 8.09, 16.94], [-8.18, 2.7, 16.94], [-13.08, 4.4, 17.14], [-7.63, 9.79, 17.14], [-7.98, 6.39, 17.5], [-12.73, 0.99, 17.5], [-10.35, 0.08, 18.22], [-10.35, 5.47, 18.22], [0.0, 0.0, 18.22], [0.0, 5.39, 18.22], [-10.35, 2.98, 18.22], [-10.35, 8.37, 18.22], [-12.73, 6.39, 18.95], [-7.98, 0.99, 18.95], [-7.63, 4.4, 19.3], [-13.08, 9.79, 19.3], [-12.53, 2.7, 19.5], [-8.18, 8.09, 19.5], [-11.63, 8.09, 20.39], [-9.07, 2.7, 20.39], [-9.63, 6.39, 20.6], [-11.08, 0.99, 20.6], [-11.43, 4.4, 20.95], [-9.28, 9.79, 20.95], [-0.01, 10.78, 21.81], [-13.8, 5.27, 21.63], [-10.36, 10.79, 21.69], [-10.31, 5.36, 21.67], [-13.74, 7.74, 21.73], [-0.02, 2.45, 21.6], [-9.2, 4.34, 22.27], [-11.43, 9.8, 22.44], [-10.96, 6.3, 22.82], [-9.66, 0.99, 22.78], [-11.72, 2.74, 22.9], [-9.02, 8.03, 22.86], [-12.34, 7.91, 23.93], [-8.33, 2.72, 23.91], [-13.23, 4.47, 23.98], [-7.67, 9.79, 24.15], [-7.9, 6.35, 24.25], [-13.46, 1.2, 24.23], [-10.18, 10.59, 25.24], [-10.28, 5.63, 25.41], [-13.78, 0.04, 25.35], [-0.11, 5.31, 25.22], [-10.45, 3.18, 25.02], [-10.12, 8.2, 25.11], [-12.77, 6.21, 25.97], [-7.99, 1.0, 25.95], [-7.61, 4.69, 26.31], [-12.41, 0.16, 26.26], [-12.43, 2.68, 26.02], [-7.86, 8.09, 26.04], [-12.62, 7.2, 44.54], [-0.39, 5.54, 43.95], [-12.34, 4.95, 42.39], [-12.88, 7.26, 40.91], [-0.66, 5.61, 40.25], [-12.91, 7.27, 38.48], [-0.69, 5.61, 37.84], [-12.47, 4.97, 36.36], [-12.95, 7.28, 34.87], [-0.73, 5.62, 34.23], [-12.9, 7.2, 32.5], [-0.8, 5.74, 31.75], [-12.91, 5.25, 29.89], [-12.96, 7.13, 28.42], [-1.29, 6.21, 27.9], [-1.32, 10.14, 44.54], [-2.9, 8.49, 43.95], [-1.05, 7.89, 42.39], [-1.59, 10.2, 40.91], [-3.17, 8.55, 40.25], [-1.62, 10.21, 38.48], [-3.2, 8.56, 37.84], [-1.17, 7.91, 36.36], [-1.65, 10.22, 34.87], [-3.24, 8.56, 34.23], [-1.71, 10.26, 32.48], [-3.28, 8.58, 31.8], [-1.3, 7.94, 30.63], [-1.78, 10.47, 28.81], [-3.36, 8.81, 28.06], [-0.07, 3.28, 44.54], [-1.64, 1.62, 43.95], [-13.6, 1.03, 42.39], [-0.33, 3.34, 40.91], [-1.91, 1.68, 40.25], [-0.36, 3.35, 38.48], [-1.94, 1.69, 37.84], [-13.72, 1.05, 36.36], [-0.4, 3.35, 34.87], [-1.98, 1.7, 34.23], [-0.41, 3.31, 32.31], [-1.94, 1.63, 31.77], [-13.73, 0.61, 30.39], [-0.79, 3.88, 28.57], [-2.1, 2.0, 29.06], [-5.09, 9.16, 44.54], [-6.66, 7.5, 43.95], [-4.81, 6.91, 42.39], [-5.35, 9.22, 40.91], [-6.93, 7.57, 40.25], [-5.38, 9.23, 38.48], [-6.96, 7.58, 37.84], [-4.94, 6.93, 36.36], [-5.42, 9.24, 34.87], [-7.0, 7.58, 34.23], [-5.53, 9.27, 32.48], [-7.01, 7.56, 31.77], [-4.96, 6.97, 30.46], [-5.53, 9.6, 28.57], [-7.17, 7.71, 28.3], [-3.83, 2.3, 44.54], [-5.41, 0.64, 43.95], [-3.56, 0.05, 42.39], [-4.1, 2.36, 40.91], [-5.68, 0.7, 40.25], [-4.13, 2.37, 38.48], [-5.71, 0.71, 37.84], [-3.68, 0.07, 36.36], [-4.16, 2.37, 34.87], [-5.75, 0.72, 34.23], [-4.15, 2.38, 32.18], [-5.79, 0.64, 31.8], [-3.98, 10.75, 30.23], [-4.32, 2.63, 29.28], [-5.85, 1.25, 28.19], [-2.58, 6.22, 44.54], [-4.15, 4.56, 43.95], [-2.3, 3.97, 42.39], [-2.84, 6.28, 40.91], [-4.42, 4.63, 40.25], [-2.87, 6.29, 38.48], [-4.45, 4.63, 37.84], [-2.43, 3.99, 36.36], [-2.91, 6.3, 34.87], [-4.49, 4.64, 34.23], [-2.91, 6.36, 32.56], [-4.5, 4.81, 31.87], [-2.61, 4.64, 30.13], [-3.39, 6.44, 28.78], [-4.71, 4.51, 27.86], [-8.85, 8.18, 44.54], [-10.43, 6.52, 43.95], [-8.58, 5.93, 42.39], [-9.12, 8.24, 40.91], [-10.7, 6.59, 40.25], [-9.15, 8.25, 38.48], [-10.73, 6.6, 37.84], [-8.7, 5.95, 36.36], [-9.18, 8.26, 34.87], [-10.77, 6.6, 34.23], [-9.21, 8.3, 32.41], [-10.77, 6.66, 31.83], [-8.67, 6.17, 30.4], [-9.4, 8.13, 28.96], [-10.56, 6.28, 28.01], [-7.6, 1.32, 44.54], [-9.17, 10.45, 43.95], [-7.32, 9.86, 42.39], [-7.86, 1.38, 40.91], [-9.44, 10.51, 40.25], [-7.89, 1.39, 38.48], [-9.47, 10.52, 37.84], [-7.45, 9.88, 36.36], [-7.93, 1.39, 34.87], [-9.51, 10.52, 34.23], [-7.94, 1.48, 32.39], [-9.52, 10.59, 31.79], [-7.58, 10.21, 30.1], [-8.34, 1.15, 28.51], [-9.8, 10.18, 27.78], [-6.34, 5.24, 44.54], [-7.92, 3.58, 43.95], [-6.07, 2.99, 42.39], [-6.61, 5.3, 40.91], [-8.19, 3.65, 40.25], [-6.64, 5.31, 38.48], [-8.22, 3.65, 37.84], [-6.19, 3.01, 36.36], [-6.67, 5.32, 34.87], [-8.26, 3.66, 34.23], [-6.72, 5.39, 32.55], [-8.14, 3.75, 31.69], [-6.12, 3.72, 30.35], [-6.97, 5.27, 28.64], [-8.57, 3.48, 28.98], [-11.36, 0.34, 44.54], [-12.94, 9.47, 43.95], [-11.09, 8.88, 42.39], [-11.63, 0.4, 40.91], [-13.21, 9.53, 40.25], [-11.66, 0.4, 38.48], [-13.24, 9.54, 37.84], [-11.21, 8.9, 36.36], [-11.69, 0.41, 34.87], [-13.28, 9.54, 34.23], [-11.71, 0.32, 32.51], [-13.39, 9.41, 31.77], [-11.38, 8.65, 30.16], [-12.0, 0.16, 28.68], [-13.71, 9.26, 28.15], [-10.11, 4.26, 44.54], [-11.68, 2.6, 43.95], [-9.83, 2.01, 42.39], [-10.37, 4.32, 40.91], [-11.95, 2.66, 40.25], [-10.4, 4.33, 38.48], [-11.98, 2.67, 37.84], [-9.96, 2.03, 36.36], [-10.44, 4.33, 34.87], [-12.02, 2.68, 34.23], [-10.54, 4.22, 31.83], [-12.14, 2.39, 31.71], [-10.36, 1.36, 30.09], [-10.72, 4.24, 29.17], [-12.37, 2.75, 28.38]], "relaxed_positions_A": [[-4.73, 7.72, 6.66], [-2.17, 2.33, 6.66], [-2.45, 6.37, 7.09], [-4.45, 0.98, 7.1], [-4.87, 5.18, 7.01], [-2.03, 10.57, 7.02], [-6.69, 10.76, 7.99], [-7.12, 5.36, 7.99], [-3.38, 0.04, 7.89], [-3.52, 5.43, 7.89], [-6.63, 7.84, 7.9], [-7.18, 2.45, 7.91], [-2.78, 4.04, 8.34], [-4.12, 9.43, 8.34], [-3.98, 6.36, 9.17], [-2.92, 0.96, 9.17], [-4.86, 2.69, 9.03], [-2.04, 8.09, 9.02], [-5.47, 8.1, 10.08], [-1.42, 2.7, 10.08], [-6.21, 4.36, 10.24], [-0.69, 9.76, 10.24], [-1.07, 6.32, 10.52], [-5.83, 0.92, 10.52], [-3.45, 0.06, 11.39], [-3.45, 5.46, 11.39], [-6.91, 10.77, 11.31], [-6.89, 5.38, 11.31], [-3.49, 3.02, 11.38], [-3.41, 8.41, 11.38], [-5.83, 6.39, 12.04], [-1.08, 0.99, 12.04], [-0.72, 4.4, 12.39], [-6.18, 9.79, 12.39], [-5.62, 2.7, 12.6], [-1.28, 8.09, 12.6], [-4.73, 8.09, 13.49], [-2.17, 2.7, 13.49], [-2.73, 6.39, 13.69], [-4.18, 0.99, 13.69], [-4.53, 4.4, 14.05], [-2.38, 9.79, 14.05], [-6.9, 10.71, 14.77], [-6.9, 5.32, 14.77], [-3.45, 0.0, 14.77], [-3.45, 5.39, 14.77], [-6.9, 7.81, 14.77], [-6.9, 2.42, 14.77], [-2.38, 4.4, 15.49], [-4.53, 9.79, 15.49], [-4.18, 6.39, 15.85], [-2.73, 0.99, 15.85], [-4.73, 2.7, 16.05], [-2.17, 8.09, 16.05], [-5.62, 8.09, 16.94], [-1.28, 2.7, 16.94], [-6.18, 4.4, 17.14], [-0.72, 9.79, 17.14], [-1.08, 6.39, 17.5], [-5.83, 0.99, 17.5], [-3.45, 0.08, 18.22], [-3.45, 5.47, 18.22], [-6.9, 0.0, 18.22], [-6.9, 5.39, 18.22], [-3.45, 2.98, 18.22], [-3.45, 8.37, 18.22], [-5.83, 6.39, 18.95], [-1.08, 0.99, 18.95], [-0.72, 4.4, 19.3], [-6.18, 9.79, 19.3], [-5.62, 2.7, 19.5], [-1.28, 8.09, 19.5], [-4.73, 8.09, 20.39], [-2.17, 2.7, 20.39], [-2.73, 6.39, 20.6], [-4.18, 0.99, 20.6], [-4.53, 4.4, 20.95], [-2.38, 9.79, 20.95], [-6.93, 10.72, 21.67], [-6.9, 5.33, 21.68], [-3.46, 10.77, 21.66], [-3.46, 5.39, 21.67], [-6.89, 7.83, 21.65], [-6.92, 2.39, 21.65], [-2.39, 4.41, 22.4], [-4.61, 9.84, 22.32], [-4.18, 6.37, 22.76], [-2.71, 0.91, 22.78], [-4.82, 2.63, 22.85], [-2.05, 7.99, 22.93], [-5.47, 8.15, 23.85], [-1.45, 2.76, 23.92], [-6.22, 4.27, 24.13], [-0.24, 9.44, 24.52], [-1.27, 6.29, 24.67], [-5.94, 1.03, 24.34], [-3.58, 0.15, 25.08], [-3.57, 5.28, 25.09], [-6.91, 0.04, 25.17], [-6.85, 5.44, 25.07], [-3.68, 2.84, 25.05], [-3.32, 8.6, 24.81], [-5.71, 6.44, 25.65], [-1.32, 0.27, 26.26], [-0.72, 4.07, 26.16], [-6.05, 9.84, 26.16], [-5.76, 2.79, 26.21], [-1.57, 8.22, 26.28], [-11.63, 7.72, 6.66], [-9.08, 2.33, 6.66], [-9.35, 6.37, 7.09], [-11.35, 0.98, 7.1], [-11.77, 5.18, 7.01], [-8.93, 10.57, 7.02], [-13.59, 10.76, 7.99], [-0.21, 5.36, 7.99], [-10.28, 0.04, 7.89], [-10.42, 5.43, 7.89], [-13.53, 7.84, 7.9], [-0.27, 2.45, 7.91], [-9.69, 4.04, 8.34], [-11.02, 9.43, 8.34], [-10.88, 6.36, 9.17], [-9.83, 0.96, 9.17], [-11.76, 2.69, 9.03], [-8.94, 8.09, 9.02], [-12.38, 8.1, 10.08], [-8.33, 2.7, 10.08], [-13.11, 4.36, 10.24], [-7.6, 9.76, 10.24], [-7.97, 6.32, 10.52], [-12.74, 0.92, 10.52], [-10.36, 0.06, 11.39], [-10.35, 5.46, 11.39], [-0.01, 10.77, 11.31], [-13.79, 5.38, 11.31], [-10.39, 3.02, 11.38], [-10.32, 8.41, 11.38], [-12.73, 6.39, 12.04], [-7.98, 0.99, 12.04], [-7.63, 4.4, 12.39], [-13.08, 9.79, 12.39], [-12.53, 2.7, 12.6], [-8.18, 8.09, 12.6], [-11.63, 8.09, 13.49], [-9.07, 2.7, 13.49], [-9.63, 6.39, 13.69], [-11.08, 0.99, 13.69], [-11.43, 4.4, 14.05], [-9.28, 9.79, 14.05], [0.0, 10.71, 14.77], [0.0, 5.32, 14.77], [-10.35, 0.0, 14.77], [-10.35, 5.39, 14.77], [0.0, 7.81, 14.77], [0.0, 2.42, 14.77], [-9.28, 4.4, 15.49], [-11.43, 9.79, 15.49], [-11.08, 6.39, 15.85], [-9.63, 0.99, 15.85], [-11.63, 2.7, 16.05], [-9.07, 8.09, 16.05], [-12.53, 8.09, 16.94], [-8.18, 2.7, 16.94], [-13.08, 4.4, 17.14], [-7.63, 9.79, 17.14], [-7.98, 6.39, 17.5], [-12.73, 0.99, 17.5], [-10.35, 0.08, 18.22], [-10.35, 5.47, 18.22], [0.0, 0.0, 18.22], [0.0, 5.39, 18.22], [-10.35, 2.98, 18.22], [-10.35, 8.37, 18.22], [-12.73, 6.39, 18.95], [-7.98, 0.99, 18.95], [-7.63, 4.4, 19.3], [-13.08, 9.79, 19.3], [-12.53, 2.7, 19.5], [-8.18, 8.09, 19.5], [-11.63, 8.09, 20.39], [-9.07, 2.7, 20.39], [-9.63, 6.39, 20.6], [-11.08, 0.99, 20.6], [-11.43, 4.4, 20.95], [-9.28, 9.79, 20.95], [-0.01, 10.77, 21.83], [-13.8, 5.26, 21.63], [-10.36, 10.79, 21.69], [-10.31, 5.35, 21.67], [-13.74, 7.74, 21.73], [-0.02, 2.46, 21.6], [-9.2, 4.34, 22.28], [-11.43, 9.8, 22.45], [-10.96, 6.29, 22.82], [-9.66, 0.99, 22.78], [-11.73, 2.73, 22.88], [-9.03, 8.04, 22.85], [-12.36, 7.9, 23.93], [-8.33, 2.72, 23.91], [-13.22, 4.47, 24.0], [-7.68, 9.79, 24.16], [-7.89, 6.36, 24.22], [-13.47, 1.2, 24.22], [-10.18, 10.58, 25.22], [-10.28, 5.63, 25.36], [-13.78, 0.03, 25.35], [-0.1, 5.3, 25.24], [-10.45, 3.18, 24.99], [-10.13, 8.19, 25.08], [-12.77, 6.21, 25.99], [-7.98, 1.0, 25.96], [-7.65, 4.73, 26.3], [-12.41, 0.16, 26.26], [-12.43, 2.68, 26.0], [-7.89, 8.07, 26.05], [-12.61, 7.21, 44.56], [-0.38, 5.55, 43.97], [-12.34, 4.96, 42.41], [-12.88, 7.27, 40.92], [-0.65, 5.62, 40.26], [-12.91, 7.28, 38.5], [-0.68, 5.62, 37.86], [-12.46, 4.98, 36.37], [-12.94, 7.28, 34.89], [-0.72, 5.63, 34.24], [-12.9, 7.22, 32.51], [-0.8, 5.75, 31.76], [-12.85, 5.25, 29.95], [-12.93, 7.14, 28.45], [-1.26, 6.19, 27.94], [-1.32, 10.15, 44.56], [-2.89, 8.49, 43.97], [-1.04, 7.9, 42.41], [-1.58, 10.21, 40.92], [-3.16, 8.56, 40.26], [-1.61, 10.22, 38.5], [-3.19, 8.56, 37.86], [-1.17, 7.92, 36.37], [-1.65, 10.23, 34.89], [-3.23, 8.57, 34.24], [-1.71, 10.27, 32.48], [-3.28, 8.59, 31.8], [-1.32, 7.95, 30.6], [-1.77, 10.44, 28.85], [-3.35, 8.79, 28.09], [-0.06, 3.29, 44.56], [-1.64, 1.63, 43.97], [-13.59, 1.04, 42.41], [-0.33, 3.35, 40.92], [-1.91, 1.69, 40.26], [-0.36, 3.36, 38.5], [-1.94, 1.7, 37.86], [-13.72, 1.06, 36.37], [-0.39, 3.36, 34.89], [-1.98, 1.71, 34.24], [-0.41, 3.33, 32.33], [-1.94, 1.66, 31.78], [-13.7, 0.66, 30.42], [-0.74, 3.84, 28.58], [-2.08, 1.98, 29.01], [-5.08, 9.17, 44.56], [-6.66, 7.51, 43.97], [-4.81, 6.92, 42.41], [-5.35, 9.23, 40.92], [-6.93, 7.58, 40.26], [-5.38, 9.24, 38.5], [-6.96, 7.58, 37.86], [-4.93, 6.94, 36.37], [-5.41, 9.25, 34.89], [-7.0, 7.59, 34.24], [-5.52, 9.29, 32.48], [-7.01, 7.57, 31.78], [-4.97, 6.97, 30.45], [-5.51, 9.57, 28.57], [-7.18, 7.7, 28.32], [-3.83, 2.31, 44.56], [-5.4, 0.65, 43.97], [-3.55, 0.06, 42.41], [-4.09, 2.37, 40.92], [-5.67, 0.71, 40.26], [-4.12, 2.37, 38.5], [-5.7, 0.72, 37.86], [-3.68, 0.08, 36.37], [-4.16, 2.38, 34.89], [-5.74, 0.73, 34.24], [-4.13, 2.38, 32.26], [-5.79, 0.67, 31.81], [-3.95, 10.76, 30.26], [-4.3, 2.6, 29.25], [-5.84, 1.2, 28.2], [-2.57, 6.23, 44.56], [-4.15, 4.57, 43.97], [-2.3, 3.98, 42.41], [-2.84, 6.29, 40.92], [-4.42, 4.63, 40.26], [-2.87, 6.3, 38.5], [-4.45, 4.64, 37.86], [-2.42, 4.0, 36.37], [-2.9, 6.3, 34.89], [-4.49, 4.65, 34.24], [-2.92, 6.37, 32.57], [-4.51, 4.8, 31.88], [-2.6, 4.57, 30.17], [-3.34, 6.42, 28.82], [-4.72, 4.52, 27.89], [-8.85, 8.19, 44.56], [-10.42, 6.53, 43.97], [-8.57, 5.94, 42.41], [-9.11, 8.25, 40.92], [-10.69, 6.6, 40.26], [-9.14, 8.26, 38.5], [-10.72, 6.6, 37.86], [-8.7, 5.96, 36.37], [-9.18, 8.27, 34.89], [-10.76, 6.61, 34.24], [-9.21, 8.29, 32.39], [-10.79, 6.64, 31.83], [-8.68, 6.1, 30.42], [-9.37, 8.17, 29.03], [-10.55, 6.32, 28.06], [-7.59, 1.33, 44.56], [-9.17, 10.45, 43.97], [-7.32, 9.86, 42.41], [-7.86, 1.38, 40.92], [-9.44, 10.52, 40.26], [-7.89, 1.39, 38.5], [-9.47, 10.53, 37.86], [-7.44, 9.88, 36.37], [-7.92, 1.4, 34.89], [-9.51, 10.53, 34.24], [-7.94, 1.47, 32.41], [-9.52, 10.6, 31.81], [-7.58, 10.16, 30.11], [-8.3, 1.15, 28.53], [-9.78, 10.19, 27.81], [-6.34, 5.25, 44.56], [-7.91, 3.59, 43.97], [-6.06, 3.0, 42.41], [-6.6, 5.31, 40.92], [-8.18, 3.65, 40.26], [-6.63, 5.32, 38.5], [-8.21, 3.66, 37.86], [-6.19, 3.02, 36.37], [-6.67, 5.32, 34.89], [-8.25, 3.67, 34.24], [-6.71, 5.39, 32.56], [-8.15, 3.76, 31.7], [-6.1, 3.62, 30.4], [-6.95, 5.27, 28.64], [-8.53, 3.48, 28.93], [-11.36, 0.35, 44.56], [-12.93, 9.47, 43.97], [-11.08, 8.88, 42.41], [-11.62, 0.4, 40.92], [-13.2, 9.54, 40.26], [-11.65, 0.41, 38.5], [-13.23, 9.55, 37.86], [-11.21, 8.9, 36.37], [-11.69, 0.42, 34.89], [-13.27, 9.55, 34.24], [-11.7, 0.35, 32.53], [-13.38, 9.44, 31.77], [-11.39, 8.72, 30.18], [-11.96, 0.18, 28.69], [-13.68, 9.27, 28.19], [-10.1, 4.27, 44.56], [-11.68, 2.61, 43.97], [-9.83, 2.02, 42.41], [-10.37, 4.33, 40.92], [-11.95, 2.67, 40.26], [-10.4, 4.34, 38.5], [-11.98, 2.68, 37.86], [-9.95, 2.04, 36.37], [-10.43, 4.34, 34.89], [-12.02, 2.69, 34.24], [-10.52, 4.24, 31.95], [-12.13, 2.43, 31.72], [-10.31, 1.42, 30.11], [-10.67, 4.25, 29.15], [-12.35, 2.77, 28.37]], "largest_force_eV_per_A": 0.019}, "notes_on_the_results": {"warnings": ["The joined cell has rearranged, moving an atom of O in Sr₃SiO₅ by 1.3 Å, and another search could end elsewhere."]}, "run_times": ["structure search with the learned potential PET-MAD and D3 (381 atoms): 2,070 s on 16 vCPUs (AMD EPYC).", "r²SCAN+rVV10 potentials and edges of a bulk crystal in our DFT code, 2 runs (5 to 36 atoms): 6 to 10 s each on 16 vCPUs (AMD EPYC).", "HSE06 band edges of a bulk crystal in our DFT code (36 atoms): 8 s on 60 vCPUs (AMD EPYC).", "HSE06 band edges of a bulk crystal in our DFT code (5 atoms): 7 s on 16 vCPUs (AMD EPYC).", "r²SCAN+rVV10 relaxation of a slab in our DFT code, 3 runs (381 atoms): 1,431 to 2,086 s each on 60 vCPUs (AMD EPYC, Intel Xeon).", "r²SCAN+rVV10 single point of a slab in our DFT code, 3 runs (381 atoms): 355 to 435 s each on 60 vCPUs (AMD EPYC, Intel Xeon).", "r²SCAN+rVV10 relaxation of a slab in our DFT code, 4 runs (165 to 216 atoms): 227 to 551 s each on 16 vCPUs (AMD EPYC, Intel Xeon).", "r²SCAN+rVV10 single point of a slab in our DFT code, 4 runs (165 to 216 atoms): 149 to 236 s each on 16 vCPUs (AMD EPYC, Intel Xeon)."]}